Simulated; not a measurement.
{"material": "amorphous Si₄₆La₄₁Ta₁₃ oxide", "family": "silicate, aluminate and oxynitride glasses", "design": {"Al": 0, "Mg": 0, "Sr": 0, "La": 41, "Y": 0, "Sc": 0, "Ta": 13, "Ti": 0, "nitrogen": 0}, "nominal_atomic_percent": {"Si": 16.08, "La": 14.34, "Ta": 4.54, "O": 65.03}, "method": "One small cell of this glass, which a learned potential quenched from the melt. r²SCAN in the DFT code relaxed the atoms without spin, in a cell whose volume the potential had set, and HSE06 was run on the result. A gap lies between a cell's highest filled and lowest empty levels at Γ, so tail and defect states count. The formation energy is from the elements' crystals and O₂ and N₂ molecules, with no correction. The quench is many orders of magnitude faster than any real melt's, and the glass has no hydrogen or pores, so a deposited film may be denser or lighter. This composition may crystallise or unmix when it is really melted.", "check_against_measurements": "None of these values has been checked against measurements.", "atoms_in_the_cell": {"La": 12, "O": 54, "Si": 13, "Ta": 4}, "shows_crystalline_order": false, "formation_energy_ev_per_atom": -3.296, "r2scan_gap_ev": 4.582, "hse06_gap_ev": 5.859, "relaxation": {"converged": true, "steps": 10, "energy_change_ev": -0.167, "largest_force_left_ev_per_angstrom": 0.038}, "structure_from_the_learned_potential": {"cubic_cell_side_angstrom": 10.691, "positions_angstrom": {"La": [[9.885, 4.406, 2.974], [5.236, 6.481, 9.722], [5.922, 0.995, 2.727], [6.03, 2.507, 9.176], [1.827, 0.545, 8.15], [10.376, 3.903, 7.61], [3.457, 8.392, 5.357], [2.926, 9.631, 1.294], [3.71, 4.446, 5.81], [7.894, 9.055, 7.076], [3.008, 3.392, 1.892], [7.072, 7.284, 3.045]], "O": [[0.649, 7.569, 4.405], [3.134, 2.778, 4.243], [6.54, 2.127, 5.178], [3.088, 5.466, 3.137], [0.925, 2.553, 9.474], [5.198, 6.299, 5.569], [3.012, 5.103, 0.052], [10.029, 9.384, 2.968], [10.615, 1.52, 6.934], [0.939, 7.854, 1.655], [7.614, 7.318, 5.407], [9.115, 2.755, 5.167], [6.728, 7.707, 0.609], [3.645, 2.634, 9.956], [6.349, 4.466, 10.535], [9.419, 6.795, 2.86], [7.157, 1.663, 0.43], [7.659, 4.744, 2.259], [1.689, 9.007, 7.341], [0.076, 5.02, 5.227], [7.94, 3.061, 7.518], [4.818, 0.17, 4.596], [7.397, 9.627, 3.493], [1.544, 0.343, 10.66], [2.334, 6.371, 5.908], [9.748, 1.283, 10.689], [7.279, 4.709, 5.659], [0.913, 7.698, 9.573], [0.495, 5.288, 1.313], [0.727, 1.425, 4.415], [4.842, 2.591, 7.038], [8.11, 9.938, 0.487], [5.098, 9.23, 6.938], [9.85, 9.094, 8.126], [5.319, 5.781, 1.792], [8.702, 0.933, 2.455], [4.446, 0.428, 8.454], [5.437, 10.019, 1.005], [3.449, 1.022, 2.416], [4.076, 4.938, 8.305], [1.011, 5.162, 9.303], [6.775, 6.583, 7.768], [3.961, 8.59, 9.404], [6.409, 9.352, 9.256], [2.337, 9.771, 3.725], [9.199, 0.116, 5.024], [3.269, 7.222, 1.006], [0.05, 6.9, 7.039], [1.997, 3.527, 7.321], [5.432, 3.197, 2.041], [6.838, 0.449, 7.208], [3.036, 0.574, 6.142], [4.506, 7.822, 3.205], [0.84, 2.513, 1.527]], "Si": [[6.698, 6.193, 6.19], [4.894, 9.556, 8.542], [3.957, 6.559, 2.363], [0.485, 8.171, 8.051], [10.631, 7.865, 2.936], [6.287, 4.443, 1.473], [0.63, 1.691, 0.165], [8.454, 0.809, 0.789], [7.615, 3.108, 5.925], [10.131, 1.426, 5.414], [0.75, 6.438, 5.603], [8.838, 10.314, 3.484], [6.64, 9.261, 0.225]], "Ta": [[1.482, 6.387, 0.217], [2.63, 0.903, 4.255], [5.217, 0.874, 6.369], [2.634, 3.97, 9.102]]}}, "structure_relaxed_by_dft": {"cubic_cell_side_angstrom": 10.691, "positions_angstrom": {"La": [[9.9, 4.348, 2.973], [5.27, 6.473, 9.702], [5.908, 1.04, 2.74], [5.985, 2.512, 9.188], [1.766, 0.545, 8.143], [10.394, 3.904, 7.628], [3.436, 8.361, 5.369], [2.929, 9.647, 1.312], [3.705, 4.42, 5.741], [7.887, 9.033, 7.132], [2.989, 3.391, 1.859], [7.125, 7.301, 3.015]], "O": [[0.685, 7.551, 4.423], [3.094, 2.779, 4.204], [6.532, 2.139, 5.168], [3.172, 5.453, 3.163], [0.925, 2.55, 9.479], [5.163, 6.309, 5.606], [3.073, 5.134, 0.018], [9.989, 9.312, 3.009], [10.553, 1.527, 6.934], [0.939, 7.839, 1.663], [7.576, 7.356, 5.401], [9.102, 2.786, 5.151], [6.686, 7.763, 0.604], [3.644, 2.672, 10.001], [6.344, 4.462, 10.557], [9.474, 6.716, 2.874], [7.175, 1.714, 0.456], [7.689, 4.674, 2.267], [1.706, 8.965, 7.337], [0.094, 5.004, 5.215], [7.902, 3.103, 7.509], [4.747, 0.236, 4.584], [7.371, 9.656, 3.478], [1.549, 0.363, 10.665], [2.338, 6.346, 5.945], [9.742, 1.261, 10.645], [7.249, 4.728, 5.624], [0.949, 7.669, 9.572], [0.638, 5.233, 1.346], [0.711, 1.43, 4.424], [4.816, 2.556, 7.036], [8.081, 9.958, 0.474], [5.058, 9.256, 6.929], [9.885, 9.084, 8.133], [5.402, 5.819, 1.839], [8.728, 0.91, 2.432], [4.412, 0.419, 8.465], [5.411, 10.098, 0.966], [3.449, 1.024, 2.401], [4.151, 4.892, 8.274], [1.068, 5.148, 9.31], [6.79, 6.597, 7.751], [3.955, 8.552, 9.39], [6.38, 9.373, 9.236], [2.328, 9.781, 3.704], [9.177, 0.144, 5.002], [3.272, 7.219, 1.066], [0.047, 6.856, 7.055], [2.001, 3.505, 7.315], [5.401, 3.225, 2.062], [6.827, 0.462, 7.19], [2.984, 0.576, 6.137], [4.556, 7.842, 3.224], [0.777, 2.506, 1.537]], "Si": [[6.679, 6.218, 6.171], [4.856, 9.549, 8.538], [4.015, 6.567, 2.396], [0.503, 8.139, 8.054], [10.655, 7.824, 2.956], [6.296, 4.434, 1.491], [0.614, 1.692, 0.162], [8.455, 0.818, 0.773], [7.592, 3.134, 5.917], [10.106, 1.446, 5.4], [0.759, 6.417, 5.618], [8.831, 10.311, 3.479], [6.605, 9.311, 0.208]], "Ta": [[1.528, 6.378, 0.234], [2.637, 0.894, 4.259], [5.203, 0.858, 6.383], [2.689, 3.997, 9.065]]}}, "run_times": ["a learned potential's quench at 7 K/ps in LAMMPS, 4 melts to a run, 4 runs (400 to 403 atoms): 4,229 to 4,302 s each on 4 vCPUs (AMD EPYC).", "a learned potential's quench of 6 small cells in LAMMPS (83 atoms): 186 s on 4 vCPUs (AMD EPYC).", "r²SCAN relaxation, 6 runs (77 to 83 atoms): 43 to 101 s each on 16 vCPUs (AMD EPYC, Intel Xeon).", "r²SCAN single point, 6 runs (77 to 83 atoms): 7 to 13 s each on 16 vCPUs (AMD EPYC, Intel Xeon).", "HSE06 single point, 6 runs (77 to 83 atoms): 16 to 62 s each on 16 vCPUs (AMD EPYC, Intel Xeon)."]}